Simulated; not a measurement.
{"formula": "RaZnCm2S5", "space_group": "I4/mcm", "property": "Bader charges", "method": {"name": "r²SCAN, with Bader's analysis of the density", "program": "our DFT code", "known_error": "In our tests on over 100 crystals, our DFT code's and VASP's mean charges of an element differed by 0.01 e in the median, and by about 0.3 e at most, in perchlorates, where our DFT code's match a calculation with all the electrons."}, "notes": ["A Bader charge is not an oxidation state: in a salt it's usually smaller, and in an alloy it also counts how the atoms share the space.", "Our own script averages the atoms' charges, and gives any maximum of the density on a bond between two like atoms of a non-metal or metalloid to those atoms.", "The values leave out spin–orbit coupling.", "The remaining notes are on the crystal's structure and ground state.", "Nearly all the compounds of Cm and Ra from which the hull is built are copies of like elements' compounds, so a missing competing phase is likelier than usual.", "The gap in r²SCAN is typically 20 to 30% too narrow, by our tests.", "r²SCAN can choose the wrong magnetic order, or give one to a crystal that really has none."], "structure": {"cell": {"a": 7.856, "c": 13.684}, "sites": [["Ra", "4a", 0, 0, 0.25], ["Zn", "4b", 0, 0.5, 0.25], ["Cm", "8h", 0.1627, 0.6627, 0], ["S", "4c", 0, 0, 0], ["S", "16l", 0.1472, 0.6472, 0.3684]], "relaxed_in": "r²SCAN", "starting_structure": "a guess, made by putting other elements into another crystal's structure, with its cell estimated from like compounds, by learned potentials and a fit to DFT's volumes"}, "values": {"mean_charges_e": {"Ra": 1.55, "Zn": 0.93, "Cm": 1.86, "S": -1.24}, "mean_basin_volumes_Å3": {"Ra": 28.8, "Zn": 12.5, "Cm": 19.0, "S": 26.4}}, "ground_state": {"method": "r²SCAN", "program": "our DFT code", "energy_above_hull_meV_per_atom": 24, "magnetic_order": "antiferromagnetic"}, "run_times": {"this_property": ["Our DFT code, r²SCAN single point with Bader charges (18 atoms, 5×5×5 k-mesh, spin-polarised): 19 s on 16 vCPUs (AMD EPYC)."]}}